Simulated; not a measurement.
{"formula": "Hf2Ir5Sn", "space_group": "Pbam", "property": "orbital make-up of the electronic states", "method": {"name": "r²SCAN, with Löwdin's projections of the states", "program": "our DFT code", "known_error": "In our tests on 61 crystals, our DFT code and VASP agreed within 0.05 eV on a centre and 1 point on a share nine times in ten, but another choice of orbitals often changes a share by 10 to 60% of itself, and typically moves a centre by 0.1 eV, or by 0.3 for an early metal's d and 0.7 for a metal's p."}, "notes": ["Our DFT code projects the states on free atoms' orbitals, made orthogonal by Löwdin's method, and our own script averages over energy, so counts and shares are approximate.", "A shell's centre is the mean energy of the middle 80% of its filled states, over all its element's atoms, and its marks are the means around their 10% and 90% points. Its count includes its share of the bonds, so a formally empty shell has one too.", "Energies are from the Fermi level, and states are counted down to −12 eV, or −17 for Hf 5d, Sn 5s and Sn 5p. A shell may have gaps between its marks, so its centre is a mean and needn't be a level. Weight in a distant band can pull a mark far out, and the centre too.", "Densities of states are of both spins, and are converged to about 5%, except beside narrow peaks and in dips. Those at the Fermi level are averaged over about 0.1 eV, so beside a steep edge they take in its tail.", "The rest of the states lies in shells that aren't named, such as most elements' outer s, or in no orbital, as between the atoms. Most metals' empty p shells aren't projected on, so their neighbours' counts and shares take in part of that weight.", "These states are calculated without spin–orbit coupling, which would split Hf 5d, Ir 5d and Sn 5p."], "values": {"filled_shells": {"Hf 5d": {"electrons_per_atom": 3.0, "centre_eV": -3.71, "lower_mark_eV": -6.3, "upper_mark_eV": -1.3}, "Ir 5d": {"electrons_per_atom": 8.0, "centre_eV": -3.18, "lower_mark_eV": -5.5, "upper_mark_eV": -1.1}, "Sn 5s": {"electrons_per_atom": 1.3, "centre_eV": -9.12, "lower_mark_eV": -10.6, "upper_mark_eV": -3.8}, "Sn 5p": {"electrons_per_atom": 2.8, "centre_eV": -4.61, "lower_mark_eV": -7.3, "upper_mark_eV": -1.5}}, "states_at_the_fermi_level_per_eV_per_atom": 0.34, "mean_states_per_eV_per_atom_in_ranges_from_the_fermi_level": {"−1.5 to 0 eV": 0.7, "−0.3 to 0 eV": 0.47, "0 to 0.3 eV": 0.26, "0 to 1.5 eV": 0.34}, "shares_at_the_fermi_level_percent": {"Ir 5d": 78, "Hf 5d": 9, "Sn 5p": 4, "the rest": 9}, "states_at_the_fermi_level_per_eV_per_atom_of_its_element": {"Hf 5d": 0.12, "Ir 5d": 0.42, "Sn 5s": 0.014, "Sn 5p": 0.098}}, "structure": {"cell": {"a": 5.628, "b": 11.167, "c": 4.094}, "sites": [["Hf", "4g", 0.199, 0.1382, 0], ["Ir", "2b", 0, 0, 0.5], ["Ir", "4g", 0.218, 0.3805, 0], ["Ir", "4h", 0.0407, 0.751, 0.5], ["Sn", "2d", 0, 0.5, 0.5]], "relaxed_in": "r²SCAN", "starting_structure": "a guess, made by putting other elements into another crystal's structure, and relaxing or resizing it with learned potentials"}, "ground_state": {"method": "r²SCAN", "program": "our DFT code", "energy_above_hull_meV_per_atom": 0, "magnetic_order": "none"}, "notes_on_the_results": {"notes": ["Within 1.5 eV of the Fermi level the density of states, per eV and atom and averaged over about 0.1 eV, is highest (1.38) at the lower end of that range. Within 1.5 eV of the Fermi level it is lowest (0.097) at +0.65 eV."]}, "run_times": {"this_property": ["Our DFT code, r²SCAN single point with density of states (16 atoms, 252 k-points, 1,152-point k-mesh for the density of states): 69 s on 16 vCPUs (AMD EPYC)."]}}